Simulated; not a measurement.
{"formula": "ScTaRh6", "space_group": "Fm-3m", "property": "orbital make-up of the electronic states", "method": {"name": "r²SCAN, with Löwdin's projections of the states", "program": "our DFT code", "known_error": "In our tests on 61 crystals, our DFT code and VASP agreed within 0.05 eV on a centre and 1 point on a share nine times in ten, but another choice of orbitals often changes a share by 10 to 60% of itself, and typically moves a centre by 0.1 eV, or by 0.3 for an early metal's d and 0.7 for a metal's p."}, "notes": ["Our DFT code projects the states on free atoms' orbitals, made orthogonal by Löwdin's method, and our own script averages over energy, so counts and shares are approximate.", "A shell's centre is the mean energy of the middle 80% of its filled states, over all its element's atoms, and its marks are the means around their 10% and 90% points. Its count includes its share of the bonds, so a formally empty shell has one too.", "Energies are from the Fermi level, and states are counted down to −12 eV, or −17 for Sc 3d and Ta 5d. A shell may have gaps between its marks, so its centre is a mean and needn't be a level. Weight in a distant band can pull a mark far out, and the centre too.", "Densities of states are of both spins, and are converged to about 5%, except beside narrow peaks and in dips. Those at the Fermi level are averaged over about 0.1 eV, so beside a steep edge they take in its tail.", "The rest of the states lies in shells that aren't named, such as most elements' outer s, or in no orbital, as between the atoms. Most metals' empty p shells aren't projected on, so their neighbours' counts and shares take in part of that weight.", "The d shell of Sc is wide enough to take in part of the neighbours' states, so its weight in the filled states and at the Fermi level can be too high.", "These states are calculated without spin–orbit coupling, which would split Ta 5d."], "structure": {"cell": {"a": 7.753}, "sites": [["Sc", "4a", 0, 0, 0], ["Ta", "4b", 0.5, 0.5, 0.5], ["Rh", "24d", 0, 0.25, 0.25]], "relaxed_in": "r²SCAN", "starting_structure": "a guess, made by putting other elements into another crystal's structure, and relaxing or resizing it with learned potentials"}, "values": {"filled_shells": {"Sc 3d": {"electrons_per_atom": 1.8, "centre_eV": -2.57, "lower_mark_eV": -4.8, "upper_mark_eV": -0.6}, "Ta 5d": {"electrons_per_atom": 3.7, "centre_eV": -2.98, "lower_mark_eV": -5.1, "upper_mark_eV": -0.6}, "Rh 4d": {"electrons_per_atom": 8.2, "centre_eV": -2.7, "lower_mark_eV": -4.8, "upper_mark_eV": -0.8}}, "states_at_the_fermi_level_per_eV_per_atom": 0.58, "mean_states_per_eV_per_atom_in_ranges_from_the_fermi_level": {"−1.5 to 0 eV": 1.28, "−0.3 to 0 eV": 0.86, "0 to 0.3 eV": 0.53, "0 to 1.5 eV": 0.48}, "shares_at_the_fermi_level_percent": {"Rh 4d": 76, "Ta 5d": 7, "Sc 3d": 3, "the rest": 14}, "states_at_the_fermi_level_per_eV_per_atom_of_its_element": {"Sc 3d": 0.16, "Ta 5d": 0.31, "Rh 4d": 0.59}}, "ground_state": {"method": "r²SCAN", "program": "our DFT code", "energy_above_hull_meV_per_atom": 0, "magnetic_order": "none"}, "notes_on_the_results": {"notes": ["Within 1.5 eV of the Fermi level the density of states, per eV and atom and averaged over about 0.1 eV, is highest (2.01) at −1.15 eV. Within 1.5 eV of the Fermi level it is lowest (0.075) at +1.40 eV."]}, "run_times": {"this_property": ["Our DFT code, r²SCAN single point with density of states (8 atoms, 8×8×8 k-mesh, 15×15×15 k-mesh for the density of states): 29 s on 4 vCPUs (AMD EPYC)."]}}